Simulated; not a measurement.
{"material": "I4/mmm Pt₂Si(101) on I4/mmm Sr₄P₂O(001)", "family": "metals on semiconductors and insulators", "design": {"substrate": "Sr4P2O", "film": "Pt2Si", "fit": 1}, "method": "One abrupt interface between two stoichiometric slabs in vacuum, at 0 K, with the film strained to the substrate. Indices are on the axes of each space group's standard setting. Each crystal was relaxed beforehand in r²SCAN+rVV10 in VASP. The learned potential PET-MAD ranked its faces and endings, and with D3 chose the arrangement, and but for magnetic metals and some other magnets set the film's thinning and inner displacements and each slab's far face, which DFT holds as they are. r²SCAN+rVV10 in our DFT code (PAW, 480 eV, dipole correction) relaxed up to 6 Å on each side of the interface, and the same atoms of each slab alone, for up to three pairs of endings. The values are those of the pair with the highest work of separation less the cost of its two cuts, which is the potential's less what the bare slabs gain in DFT. Band edges are those of the unstrained bulk crystals in HSE06, plus any spin–orbit shift from r²SCAN in VASP, lined up by the atoms' potentials in each slab's middle, and followed to the interface along any field there.", "check_against_measurements": {"summary": "The barriers were compared with published measurements on 249 pairs, whatever face was measured and with a pair's two barriers related by its measured gap, and were 0.45 eV off for electrons and 0.53 for holes (root mean square), with the largest misses on wide gaps. Their differences between two substrates under one metal beat predicting none, though for electrons only narrowly without the gaps of over 5 eV, but those between two metals on one substrate didn't: they were 0.44 eV off against 0.38, though 70% of those measured at 0.2 eV or more had the right sign. The works were compared with those of 62 pairs, mostly from liquid drops on ceramics or glass and then raised by 28% (the median by which the solid metals' calculated surface energies exceed their liquids' measured surface tensions), and were 0.76 J/m² too high on average, most of all on nitrides, SiC and diamond, and their differences were worse than predicting none (1.04 against 0.54 J/m²). The dipole is unchecked. Where two metals' barriers were calculated to differ by 0.65 eV or more, the measured difference was typically a third of that, so a ranking of metals is the calculation's, and may not hold in real contacts. The 25 electron barriers that were calculated at 0.6 eV or less, with 1.5 eV or more for holes, were 0.5 eV too low on average. About a fifth of the library was added after this comparison: most of its magnets, ordered alloys and semimetals, every crystal of over 24 atoms, and those with Pr, Nd or a noble gas. Eleven electron barriers with those metals, seven of them Cr's, were then 0.77 eV off, or 0.43 without Cr on BN, which was 2.2 eV too low. Three more were stopped unfinished.", "properties": {"electron barrier": {"bar": "missed, with an error in a change of substrate of 0.63 eV, against a bar of 0.40 and 1.31 for predicting no change", "least_change_taken_as_resolved": "0.65 eV"}, "hole barrier": {"bar": "missed, with an error in a change of substrate of 0.80 eV, against a bar of 0.40 and 1.71 for predicting no change", "least_change_taken_as_resolved": "0.8 eV"}}, "failed": {"a barrier's change between two metals on one substrate": "an error of 0.44 eV, against a bar of 0.40 and 0.38 for predicting no change", "work of separation": "an error in a change of 1.04 J/m², against a bar of 0.45 and 0.54 for predicting no change"}}, "known_limit": "Against measurements of liquid metals on crystals with a gap, this method's works of separation did worse than predicting no change. They are those of ideal, clean faces, and can be many times the measured ones, above all on diamond, SiC and nitrides. Our DFT code often warns that a k-mesh, which is shifted off Γ, lacks the crystal's symmetry. For 107 bulk crystals with that warning, the HSE06 gaps were within 0.1 eV of VASP's. Its effect on the slabs is untested.", "warnings": ["Nothing tests how far the two crystals would react in time, or whether this interface could be grown. Other faces, endings or oxygen contents can give very different values."], "substrate": {"formula": "Sr4P2O", "space_group": "I4/mmm", "lattice_lengths_A": [4.796, 4.796, 15.947], "face": "(001)", "cells_in_the_ending": 1, "outer_planes_before_relaxing": "Sr, P at 0.6 Å, Sr₂O at 2.8 Å", "on_the_relaxed_bare_face": "each element's outermost atom lies at a depth of 0.0 Å for Sr, 0.6 Å for P and 2.6 Å for O", "hse06_gap_eV": 1.91, "r2scan_rvv10_gap_without_spin_orbit_coupling_eV": 1.52, "spin_orbit_coupling_included": true, "bare_ionisation_energy_eV": 3.77, "bare_electron_affinity_eV": 1.86}, "film": {"formula": "Pt2Si", "space_group": "I4/mmm", "lattice_lengths_A": [3.938, 3.938, 5.954], "face": "(101)", "cells_in_the_ending": 1, "outer_planes_before_relaxing": "Pt, Si at 0.8 Å, Pt at 1.6 Å", "on_the_relaxed_bare_face": "each element's outermost atom lies at a depth of 0.0 Å for Pt and 0.5 Å for Si", "note": "The lattice lengths are the unstrained crystal's, and the bare levels the strained film's.", "bare_work_function_eV": 4.94}, "fit": "5 cells of Pt₂Si(101) on 3 of Sr₄P₂O(001), with [1-3-1] along [1-10], in 69.0 Å² and 123 atoms; the film is strained by +1.2% and −3.0% in the plane and +1.1% along its normal", "values": {"electron_barrier_eV": 0.67, "hole_barrier_eV": 1.23, "work_of_separation_J_per_m2": 1.57, "shortest_distance_across_A": 2.49, "interface_dipole_eV": 2.41}, "standard_errors": {}, "definitions": {"electron_barrier_eV": "The substrate's conduction edge less the Fermi level.", "hole_barrier_eV": "The Fermi level less the substrate's valence edge.", "work_of_separation_J_per_m2": "The energy to part the interface into two relaxed slabs, with the film still strained.", "shortest_distance_across_A": "The shortest distance between an atom of the substrate and one of the film.", "interface_dipole_eV": "How far joining raises the film's levels against the substrate's, from where a common vacuum level puts them."}, "search": ["the learned potential PET-MAD, with D3's dispersion, relaxed 32 placings, and has a work of separation of 1.74 J/m² for this one", "Sr₄P₂O ends, before relaxing and in one cell of its face, in Sr, P at 0.6 Å, Sr₂O at 2.8 Å", "Pt₂Si ends, before relaxing and in one cell of its face, in Pt, Si at 0.8 Å, Pt at 1.6 Å"], "other_endings": [], "bonding": "shortest distance across 2.49 Å (Pt–P, the film's atom first); contacts within 1.17 times their covalent radii and 0.7 Å of both atoms' shortest: Pt–P 4.3 per nm² at 2.49–2.58 Å, Pt–Sr 5.8 per nm² at 2.85–3.02 Å, Si–Sr 7.2 per nm² at 3.28–3.48 Å", "structure": {"cell_A": [[4.796, 4.796, 0.0], [-9.592, 4.796, 0.0], [0.0, 0.0, 48.0]], "symbols": "Sr P Sr Sr O P Sr Sr P Sr Sr O P Sr Sr P Sr Sr O P Sr Sr P Sr Sr O P Sr Sr P Sr Sr O P Sr Sr P Sr Sr O P Sr Sr P Sr Sr O P Sr Sr P Sr Sr O P Sr Sr P Sr Sr O P Sr Pt Si Pt Pt Si Pt Pt Si Pt Pt Si Pt Pt Si Pt Pt Si Pt Pt Si Pt Pt Si Pt Pt Si Pt Pt Si Pt Pt Si Pt Pt Si Pt Pt Si Pt Pt Si Pt Pt Si Pt Pt Si Pt Pt Si Pt Pt Si Pt Pt Si Pt Pt Si Pt", "substrate_atoms": 63, "positions_from_the_learned_potential_A": [[-4.79, 4.81, 6.62], [-2.4, 7.19, 7.19], [-2.4, 4.8, 9.33], [-4.8, 7.19, 9.33], [-4.8, 4.79, 9.21], [-2.4, 7.19, 11.54], [-4.8, 4.8, 12.18], [-2.4, 7.19, 14.57], [-4.8, 4.8, 15.21], [-4.8, 7.19, 17.36], [-2.4, 4.8, 17.36], [-2.4, 7.19, 17.36], [-4.8, 4.8, 19.52], [-2.4, 7.19, 20.15], [-4.8, 4.8, 22.54], [-2.4, 7.19, 23.18], [-2.38, 4.79, 25.23], [-4.81, 7.2, 25.54], [-4.8, 4.81, 25.33], [-2.23, 6.94, 27.52], [-4.39, 4.6, 28.08], [0.0, 0.01, 6.62], [2.39, 2.39, 7.19], [-7.2, 4.8, 9.33], [-0.0, 2.4, 9.33], [-4.8, 9.59, 9.21], [2.4, 2.4, 11.54], [0.0, 0.0, 12.18], [2.4, 2.4, 14.57], [-4.8, 9.59, 15.21], [0.0, 2.4, 17.36], [-7.19, 4.8, 17.36], [2.4, 2.4, 17.36], [0.0, 0.0, 19.52], [2.4, 2.4, 20.15], [0.0, 0.0, 22.54], [-7.19, 7.19, 23.18], [-7.19, 4.78, 25.53], [-0.0, 2.41, 25.24], [-9.58, 4.79, 25.34], [2.15, 2.57, 27.52], [-0.18, 0.41, 28.07], [0.0, 4.81, 6.62], [-2.4, 2.39, 7.19], [2.4, 4.8, 9.33], [-0.0, 7.19, 9.33], [-0.0, 4.79, 9.21], [-2.4, 2.4, 11.54], [0.0, 4.8, 12.18], [-2.4, 2.4, 14.57], [-0.0, 4.8, 15.21], [-4.8, 2.4, 17.36], [2.4, 4.8, 17.36], [-2.4, 2.4, 17.36], [0.0, 4.8, 19.52], [-2.4, 2.4, 20.15], [0.0, 4.8, 22.54], [-2.4, 2.4, 23.18], [2.41, 4.77, 25.21], [-0.03, 7.2, 25.21], [0.01, 4.8, 25.11], [-2.44, 2.35, 27.35], [0.18, 4.97, 27.83], [-3.16, 4.27, 41.38], [-3.81, 6.5, 40.86], [-1.56, 5.87, 39.89], [-3.78, 6.54, 38.3], [-1.57, 5.9, 37.47], [-3.18, 4.3, 36.65], [-1.68, 5.94, 35.0], [-3.28, 4.34, 34.15], [-3.98, 6.53, 33.36], [-3.15, 4.32, 31.69], [-4.86, 2.71, 30.78], [-1.78, 6.05, 29.87], [-6.04, 7.15, 41.38], [2.9, 4.58, 40.86], [-4.44, 8.75, 39.89], [2.93, 4.62, 38.3], [-4.44, 8.78, 37.47], [-6.05, 7.18, 36.65], [-4.56, 8.82, 35.0], [-6.19, 7.22, 34.19], [2.74, 4.72, 33.32], [-6.32, 7.28, 31.83], [-7.79, 5.7, 30.82], [-4.59, 8.85, 30.65], [-2.2, 8.11, 41.38], [-7.65, 5.54, 40.86], [-5.4, 4.92, 39.89], [-7.62, 5.58, 38.3], [-5.4, 4.94, 37.47], [-2.22, 8.14, 36.65], [-5.52, 4.98, 35.0], [-2.34, 8.16, 34.2], [-7.83, 5.59, 33.36], [-2.31, 8.06, 31.83], [-3.9, 6.6, 30.83], [-5.54, 4.99, 30.65], [0.67, 5.23, 41.38], [-4.77, 2.66, 40.86], [-2.52, 2.04, 39.89], [-4.74, 2.7, 38.3], [-2.53, 2.06, 37.47], [0.66, 5.26, 36.65], [-2.64, 2.11, 35.0], [0.55, 5.31, 34.15], [-4.85, 2.72, 33.32], [0.5, 5.3, 31.58], [-1.06, 3.73, 30.61], [-2.68, 2.13, 29.81], [-0.29, 1.4, 41.38], [-0.94, 3.62, 40.86], [1.32, 3.0, 39.89], [-0.91, 3.66, 38.3], [1.31, 3.02, 37.47], [-0.3, 1.42, 36.65], [1.19, 3.06, 35.0], [-0.42, 1.48, 34.15], [-1.04, 3.74, 33.35], [-0.48, 1.65, 31.68], [2.72, 4.73, 30.78], [1.24, 3.03, 29.87]], "relaxed_positions_A": [[-4.79, 4.81, 6.62], [-2.4, 7.19, 7.19], [-2.4, 4.8, 9.33], [-4.8, 7.19, 9.33], [-4.8, 4.79, 9.21], [-2.4, 7.19, 11.54], [-4.8, 4.8, 12.18], [-2.4, 7.19, 14.57], [-4.8, 4.8, 15.21], [-4.8, 7.19, 17.36], [-2.4, 4.8, 17.36], [-2.4, 7.19, 17.36], [-4.8, 4.8, 19.52], [-2.4, 7.19, 20.15], [-4.8, 4.8, 22.54], [-2.4, 7.19, 23.18], [-2.39, 4.79, 25.22], [-4.81, 7.2, 25.51], [-4.8, 4.81, 25.28], [-2.23, 6.94, 27.53], [-4.41, 4.59, 28.06], [0.0, 0.01, 6.62], [2.39, 2.39, 7.19], [-7.2, 4.8, 9.33], [-0.0, 2.4, 9.33], [-4.8, 9.59, 9.21], [2.4, 2.4, 11.54], [0.0, 0.0, 12.18], [2.4, 2.4, 14.57], [-4.8, 9.59, 15.21], [0.0, 2.4, 17.36], [-7.19, 4.8, 17.36], [2.4, 2.4, 17.36], [0.0, 0.0, 19.52], [2.4, 2.4, 20.15], [0.0, 0.0, 22.54], [-7.19, 7.19, 23.18], [-7.19, 4.79, 25.51], [-0.0, 2.41, 25.22], [-9.58, 4.79, 25.28], [2.14, 2.56, 27.54], [-0.21, 0.39, 28.06], [0.0, 4.81, 6.62], [-2.4, 2.39, 7.19], [2.4, 4.8, 9.33], [-0.0, 7.19, 9.33], [-0.0, 4.79, 9.21], [-2.4, 2.4, 11.54], [0.0, 4.8, 12.18], [-2.4, 2.4, 14.57], [0.0, 4.8, 15.21], [-4.8, 2.4, 17.36], [2.4, 4.8, 17.36], [-2.4, 2.4, 17.36], [0.0, 4.8, 19.52], [-2.4, 2.4, 20.15], [0.0, 4.8, 22.54], [-2.4, 2.4, 23.18], [2.4, 4.78, 25.2], [-0.02, 7.2, 25.2], [0.01, 4.81, 25.09], [-2.44, 2.36, 27.35], [0.15, 4.95, 27.83], [-3.16, 4.26, 41.4], [-3.81, 6.48, 40.88], [-1.55, 5.86, 39.91], [-3.78, 6.52, 38.32], [-1.56, 5.88, 37.48], [-3.17, 4.28, 36.66], [-1.68, 5.92, 35.01], [-3.28, 4.33, 34.18], [-3.96, 6.53, 33.37], [-3.16, 4.32, 31.7], [-4.85, 2.71, 30.8], [-1.76, 6.04, 29.9], [-6.03, 7.13, 41.4], [2.91, 4.57, 40.88], [-4.43, 8.73, 39.91], [2.94, 4.6, 38.32], [-4.44, 8.76, 37.48], [-6.05, 7.16, 36.66], [-4.55, 8.8, 35.01], [-6.19, 7.21, 34.21], [2.74, 4.71, 33.33], [-6.29, 7.28, 31.84], [-7.79, 5.71, 30.85], [-4.59, 8.85, 30.64], [-2.2, 8.09, 41.4], [-7.64, 5.52, 40.88], [-5.39, 4.9, 39.91], [-7.61, 5.56, 38.32], [-5.4, 4.92, 37.48], [-2.21, 8.12, 36.66], [-5.51, 4.97, 35.01], [-2.33, 8.15, 34.22], [-7.82, 5.59, 33.36], [-2.31, 8.08, 31.84], [-3.89, 6.59, 30.86], [-5.54, 5.0, 30.64], [0.68, 5.21, 41.4], [-4.77, 2.65, 40.88], [-2.51, 2.02, 39.91], [-4.74, 2.68, 38.32], [-2.52, 2.05, 37.48], [0.67, 5.24, 36.66], [-2.64, 2.09, 35.01], [0.55, 5.29, 34.16], [-4.85, 2.71, 33.34], [0.5, 5.31, 31.61], [-1.05, 3.75, 30.62], [-2.66, 2.15, 29.82], [-0.28, 1.38, 41.4], [-0.93, 3.61, 40.88], [1.32, 2.98, 39.91], [-0.9, 3.64, 38.32], [1.32, 3.01, 37.48], [-0.29, 1.4, 36.66], [1.2, 3.05, 35.01], [-0.42, 1.46, 34.17], [-1.04, 3.72, 33.35], [-0.47, 1.63, 31.69], [2.71, 4.74, 30.81], [1.24, 3.06, 29.9]], "largest_force_eV_per_A": 0.02}, "run_times": ["structure search with the learned potential PET-MAD and D3 (123 atoms): 186 s on 16 vCPUs (AMD EPYC).", "r²SCAN+rVV10 potentials and edges of a bulk crystal in our DFT code (7 atoms): 6 s on 16 vCPUs (AMD EPYC).", "HSE06 band edges of a bulk crystal in our DFT code (7 atoms): 9 s on 16 vCPUs (AMD EPYC).", "r²SCAN+rVV10 relaxation of a slab in our DFT code, 3 runs (60 to 123 atoms): 64 to 518 s each on 16 vCPUs (AMD EPYC, Intel Xeon).", "r²SCAN+rVV10 single point of a slab in our DFT code, 3 runs (60 to 123 atoms): 69 to 548 s each on 16 vCPUs (AMD EPYC)."]}